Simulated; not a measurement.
{"subject": "a clean grain boundary", "material": "WSi2 (C11b)", "boundary": "(501)[010] symmetric tilt boundary", "method": "Plane-wave PAW DFT in our DFT code, at 0 K, without vibrations or spin–orbit coupling. The cell is a periodic bicrystal of 150 atoms, with two equivalent boundaries about 16 Å apart. r²SCAN relaxed its atoms (to 0.01 eV/Å, from a shaken start in place of the program's test for saddles) and its third vector, with the other two held at r²SCAN's bulk lattice. The boundary's energy is the bicrystal's excess over the perfect crystal, on the same k-points in the plane. The work of separation is the energy to part one boundary into two faces in 2 times its repeat, so it has no plastic work and no larger reconstruction. The faces are as the cut leaves them, and may keep part of the boundary. They may also be rough, or rebuild within that repeat as they relax. r²SCAN relaxed the faces on a coarser mesh, and their energy is on one as fine as the bicrystal's. The values in PBEsol and RPBE are single points on r²SCAN's structures, scaled evenly to each method's own bulk volume. The bicrystal's mesh has 56 k-points, a Gaussian smearing of 0.15 eV is extrapolated to none, and the smooth cutoff's middle is 450 eV in r²SCAN, 450 eV in PBEsol and 450 eV in RPBE. The search for lower electronic states was on for these energies.", "search": "Potentials only proposed the structures. 8,889 trials, many with annealing, varied the grains' slide and the boundary's number of atoms, in one coincidence cell alone, at the crystal's own composition. Most ran on the learned potential NEP89, and the learned potential PET-MAD ranked the best. The first two searches, which were independent, ended on the same energy. r²SCAN relaxed 5 candidates, and this is the lowest that ended soundly, or the simplest within 0.003 J/m² plus 0.7% of it. The cut is the weakest that the potential found in 799 trials, in the boundary's own repeat and a larger one. It tried flat and wavy cuts, and others from annealing which side each atom goes to, on a fitted count of broken bonds.", "lab_check": "Our energies of conducting compounds' boundaries have no lab check, as we found no usable measurement.", "our_tests": "These are of samples from all our crystals. Of 62 boundaries searched again, about three times as long and from other seeds, 4 fell by 3 to 5% in energy and no other by over 1%. In 30, grains 1.7 times as thick changed the energy by 1.3% on average (at most 6.5%), and the excess volume by 0.03 Å (10% of its mean). Relaxing 13 again, with no symmetry and the program's own tolerances and test for saddles, left 12 within 0.5%, while one grain of the other transformed. On six, VASP's r²SCAN was within 3% of our DFT code's in the work of separation, and in the energy within 4%, or 0.003 J/m² for a twin of 0.02.", "doubts": ["Its work of separation is an upper bound, as a larger repeat or a further search may find a weaker cut.", "Some of these results are doubtful; see the notes after them."], "geometry": {"relation": "The upper grain is the lower one turned by 180° about the boundary's normal.", "disorientation_deg": 9, "lower_grain's_directions": {"x": "[010]", "y": "[-105]"}, "r²SCAN_lattice_constants_A": [3.212, 3.212, 7.804], "in_series": ["symmetric tilt about [010], at 171° (the tilt angle, which is 0° on (001))"]}, "boundary_energy_J_m2": {"r²SCAN": 1.572, "PBEsol": 1.568, "RPBE": 1.392}, "work_of_separation_J_m2": {"r²SCAN": 3.74, "PBEsol": 4.06, "RPBE": 3.18}, "agreement": "The methods agree on the sign of the boundary's energy, and span 11% of r²SCAN's value. The methods agree on the sign of the work of separation, and span 24% of r²SCAN's value.", "r²SCAN_plain_faces": {"about": "r²SCAN relaxed the perfect crystal's slab, 14 Å thick or more and in its smallest repeat, at the flat cut on this plane that the potential found weakest. Where the grains' planes differ, it's the mean of their two slabs. The work to those faces is the work of that cleaving less the boundary's energy.", "work_of_cleaving_the_perfect_crystal_J_m2": 5.58, "work_of_separation_to_those_faces_J_m2": 4.01}, "r²SCAN_form": {"about": "A bond joins unlike atoms within 3.27 Å, so any between like atoms go uncounted. An atom is disturbed if its nearest shells, of twelve or more atoms, lie, as a root mean square, over a tenth of the shortest bond from their places in either grain. A hole's radius is the distance from its middle to the nearest nucleus. Counts are for one boundary.", "excess_volume_A3_per_A2": 0.24, "repeat_in_coincidence_cells": 1, "repeat's_area_A2": 62.9, "the_boundary's_plane_is": "a mirror", "disturbed_atoms_per_nm2": 23.9, "net_bonds_missing_per_nm2": 9.5, "bonds_cut_in_separation_per_nm2": 26.2, "shortest_distances_A": {"bicrystal": {"Si–Si": 2.26, "Si–W": 2.5, "W–W": 2.87}, "bulk": {"Si–Si": 2.58, "Si–W": 2.61, "W–W": 3.21}}, "roomiest_hole's_radius_A": {"bicrystal": 2.44, "bulk": 1.74}}, "r²SCAN_sites": {"about": "The 12 most disturbed of the boundary's unlike sites, and then the bulk's.", "columns": ["element", "height_over_the_boundary_A", "in_each_repeat", "bonds", "shortest_bond_A", "mean_bond_A", "voronoi_volume_A3"], "rows": [["Si", 0.0, 1, 3, 2.65, 2.78, 18.0], ["Si", 1.13, 2, 3, 2.5, 2.55, 15.3], ["W", 2.43, 2, 9, 2.5, 2.57, 13.7], ["W", 1.44, 2, 8, 2.5, 2.53, 14.1], ["Si", 1.86, 2, 5, 2.66, 2.69, 15.3], ["Si", 0.0, 1, 5, 2.5, 2.52, 13.1], ["Si", 2.67, 2, 5, 2.5, 2.59, 13.0], ["W", 0.0, 1, 10, 2.66, 2.74, 15.4], ["Si", 3.72, 2, 5, 2.52, 2.6, 13.7], ["Si", 0.0, 1, 5, 2.65, 2.65, 13.9], ["W", 0.0, 1, 10, 2.58, 2.59, 13.0], ["Si", 0.0, 1, 5, 2.59, 2.61, 13.5], ["W", "bulk", null, 10, 2.61, 2.61, 13.4], ["Si", "bulk", null, 5, 2.61, 2.61, 13.4]]}, "r²SCAN_other_forms": [{"repeat_in_coincidence_cells": 1, "boundary_energy_J_m2": 1.714, "excess_volume_A3_per_A2": 0.19}, {"repeat_in_coincidence_cells": 1, "boundary_energy_J_m2": 1.749, "excess_volume_A3_per_A2": 0.32}], "r²SCAN_structure": {"about": "The relaxed bicrystal, in Cartesian Å. One boundary lies at z = 16.24, and the other at about 0.", "cell": [[3.212, 0.0, 0.0], [-1.606, 19.575, 0.0], [0.0, 0.0, 32.48]], "atoms": ["Si 0.00 13.62 0.00", "Si -0.01 18.81 0.00", "Si 1.59 1.85 0.00", "Si 0.56 7.38 0.00", "W 0.00 16.22 0.00", "W 1.56 4.51 0.00", "Si 1.63 9.71 1.13", "W 1.61 12.35 1.44", "Si 1.60 14.90 1.54", "Si 1.60 17.47 1.60", "W -0.01 0.50 1.62", "Si -0.02 3.14 1.66", "Si -0.01 5.71 1.86", "W 0.03 8.30 2.43", "Si 0.01 10.87 2.67", "Si 0.00 13.50 3.01", "W 0.00 16.11 3.15", "Si 0.00 18.70 3.21", "Si 1.60 1.69 3.29", "W 1.60 4.27 3.44", "Si 1.62 6.83 3.72", "Si 1.61 9.44 4.10", "W 1.61 12.08 4.44", "Si 1.61 14.69 4.64", "Si 1.60 17.27 4.79", "W 0.00 0.28 4.88", "Si 0.00 2.87 5.00", "Si 0.00 5.41 5.20", "W 0.00 8.01 5.53", "Si 0.00 10.63 5.83", "Si 0.00 13.24 6.10", "W 0.00 15.85 6.31", "Si 0.00 18.44 6.44", "Si 1.60 1.42 6.57", "W 1.61 4.00 6.73", "Si 1.61 6.60 6.97", "Si 1.61 9.18 7.25", "W 1.61 11.81 7.54", "Si 1.61 14.42 7.80", "Si 1.61 16.99 7.99", "W 0.00 0.00 8.12", "Si 0.00 2.59 8.25", "Si 0.00 5.15 8.44", "W 0.00 7.77 8.70", "Si 0.00 10.40 8.99", "Si 0.00 12.98 9.27", "W 0.00 15.57 9.51", "Si 0.00 18.16 9.67", "Si 1.61 1.13 9.80", "W 1.61 3.73 9.93", "Si 1.61 6.34 10.14", "Si 1.60 8.95 10.41", "W 1.61 11.57 10.71", "Si 1.61 14.16 11.04", "Si 1.61 16.71 11.24", "W 1.61 19.29 11.36", "Si 0.00 2.31 11.45", "Si 0.00 4.89 11.59", "W 0.00 7.50 11.80", "Si -0.01 10.14 12.14", "Si -0.01 12.74 12.52", "W 0.01 15.31 12.80", "Si 0.01 17.89 12.95", "Si 1.61 0.87 13.03", "W 1.61 3.46 13.09", "Si 1.61 6.07 13.23", "Si 1.60 8.70 13.57", "W 1.58 11.27 13.81", "Si 1.62 13.87 14.38", "Si 1.62 16.43 14.58", "W 1.61 19.07 14.62", "Si 0.00 2.10 14.64", "Si 0.00 4.68 14.70", "W 0.00 7.23 14.80", "Si -0.03 9.86 15.11", "Si 1.60 5.96 16.24", "Si 1.61 0.76 16.24", "Si 0.01 17.73 16.24", "Si 1.05 12.19 16.24", "W 1.61 3.35 16.24", "W 0.04 15.07 16.24", "Si -0.03 9.86 17.37", "W 0.00 7.23 17.68", "Si 0.00 4.68 17.78", "Si 0.00 2.10 17.84", "W 1.61 19.07 17.86", "Si 1.62 16.43 17.90", "Si 1.62 13.87 18.10", "W 1.58 11.27 18.67", "Si 1.60 8.70 18.91", "Si 1.61 6.07 19.24", "W 1.61 3.46 19.39", "Si 1.61 0.87 19.45", "Si 0.01 17.89 19.53", "W 0.01 15.31 19.68", "Si -0.01 12.74 19.96", "Si -0.01 10.14 20.34", "W 0.00 7.50 20.68", "Si 0.00 4.89 20.88", "Si 0.00 2.31 21.03", "W 1.61 19.29 21.12", "Si 1.61 16.71 21.24", "Si 1.61 14.16 21.44", "W 1.61 11.57 21.77", "Si 1.60 8.95 22.07", "Si 1.61 6.34 22.34", "W 1.61 3.73 22.55", "Si 1.61 1.13 22.68", "Si 0.00 18.16 22.81", "W 0.00 15.57 22.97", "Si 0.00 12.98 23.21", "Si 0.00 10.40 23.49", "W 0.00 7.77 23.78", "Si 0.00 5.15 24.04", "Si 0.00 2.59 24.23", "W 0.00 0.00 24.36", "Si 1.61 16.99 24.49", "Si 1.61 14.42 24.68", "W 1.61 11.81 24.94", "Si 1.61 9.18 25.23", "Si 1.61 6.60 25.51", "W 1.61 4.00 25.75", "Si 1.60 1.42 25.91", "Si 0.00 18.44 26.04", "W 0.00 15.85 26.17", "Si 0.00 13.24 26.38", "Si 0.00 10.63 26.65", "W 0.00 8.01 26.95", "Si 0.00 5.41 27.28", "Si 0.00 2.87 27.48", "W 0.00 0.28 27.60", "Si 1.60 17.27 27.69", "Si 1.61 14.69 27.83", "W 1.61 12.08 28.04", "Si 1.61 9.44 28.38", "Si 1.62 6.83 28.76", "W 1.60 4.27 29.04", "Si 1.60 1.69 29.19", "Si 0.00 18.70 29.27", "W 0.00 16.11 29.33", "Si 0.00 13.50 29.47", "Si 0.01 10.87 29.81", "W 0.03 8.30 30.05", "Si -0.01 5.71 30.62", "Si -0.02 3.14 30.82", "W -0.01 0.50 30.86", "Si 1.60 17.47 30.88", "Si 1.60 14.90 30.94", "W 1.61 12.35 31.04", "Si 1.63 9.71 31.35"]}, "notes_on_the_results": {"doubts": ["With all its atoms free, an earlier cleaved cell's thin grains or its second boundary changed. So the half of this one around that boundary was held, which can leave the work a few per cent high.", "On the final mesh the cleaved cell has a force of 0.4 eV/Å left, counting its held atoms."]}, "run_times": ["search for the boundary's low forms, on the learned potential NEP89 (in LAMMPS) and the learned potential PET-MAD, 4 runs: 1,446 to 1,942 s each on 16 vCPUs (AMD EPYC, Intel Xeon).", "r²SCAN relaxation of the bulk, in our DFT code (3 atoms): 136 s on 16 vCPUs (AMD EPYC).", "r²SCAN relaxation of one form of the boundary, with single points of it and of the perfect crystal, in our DFT code, 5 runs (150 atoms): 253 to 456 s each on 32 vCPUs (AMD EPYC, Intel Xeon).", "r²SCAN single points of the bicrystal and the perfect crystal, in our DFT code, 3 runs (150 atoms): 825 to 1,299 s each on 32 vCPUs (AMD EPYC, Intel Xeon).", "search for the weakest cut, on the learned potential PET-MAD, 4 runs (150 to 300 atoms): 151 to 463 s each on 16 vCPUs (AMD EPYC, Intel Xeon).", "r²SCAN relaxation and single point of the cleaved cell, in our DFT code, 2 runs (150 atoms): 2,450 to 9,985 s each on 32 vCPUs (AMD EPYC, Intel Xeon).", "search for the weakest cut, by annealing on broken bonds and then on the learned potential PET-MAD, 4 runs (150 to 300 atoms): 286 to 1,713 s each on 16 vCPUs (AMD EPYC).", "r²SCAN relaxation and single point of the cleaved cell, in our DFT code, 3 runs (300 atoms): 117 to 453 s each on one H100.", "PBEsol relaxation of the bulk, in our DFT code (3 atoms): 106 s on 16 vCPUs (AMD EPYC).", "PBEsol single points of the bicrystal and the perfect crystal, in our DFT code (150 atoms): 712 s on 32 vCPUs (AMD EPYC 9755).", "PBEsol single point of the cleaved cell, in our DFT code (300 atoms): 52 s on one H100.", "RPBE relaxation of the bulk, in our DFT code (3 atoms): 105 s on 16 vCPUs (AMD EPYC).", "RPBE single points of the bicrystal and the perfect crystal, in our DFT code (150 atoms): 656 s on 32 vCPUs (AMD EPYC 9755).", "RPBE single point of the cleaved cell, in our DFT code (300 atoms): 55 s on one H100.", "search for the perfect crystal's weakest flat cut, on the learned potential PET-MAD (66 atoms): 46 s on 8 vCPUs (AMD EPYC).", "r²SCAN relaxation and single point of the cleaved cell, in our DFT code (66 atoms): 1,775 s on 16 vCPUs (Intel Xeon 6975P-C)."]}